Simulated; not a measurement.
{"property": "local vibrational modes of a defect", "host": "diamond", "formula": "C", "defect": "an interstitial C", "symbol": "C_i", "charge": "-1", "space_group_of_the_host": "Fd-3m", "series": ["Local modes of an interstitial atom in diamond", "Local modes of C_i in diamond, by charge", "Local modes of C_i(-1) across hosts"], "method": "Every value is calculated by DFT, and not measured, in the plane-wave PAW program VASP 6.6.1, and is in the meta-GGA r²SCAN unless it's under another method's name. The cell has 96 sites, on the lattice of r²SCAN in our DFT code, with one mean-value k-point, a cutoff of 500 eV and the PAW file C_GW_new. Its charge has a uniform background, and its forces no correction for that. Each run began with a rough one in PBEsol, from neutral atoms, whose mismatch in charge can set off a BRMIX warning there. The form and spin that it starts from were the lowest at this charge in HSE06, in a search of many sites, shapes and spins in our DFT code, on an earlier build, in which this charge is stable for some Fermi levels. That leaves out states whose carrier spreads into the host's bands. Such a search misses a lower form in about 4% of cases. r²SCAN relaxed that start, and moved the light atom (C#1) by ±0.02 Å along three axes. The other force constants began as the perfect supercell's in r²SCAN, with guessed springs for new bonds. Those that a local mode needs were then calculated, by further moves along it, until at least 95% of it lay along calculated moves. That analysis is by our own code. To compare methods, the screened hybrid HSE06 and the GGAs PBEsol and RPBE were each set to relax the defect in that cell, and to move it there along the highest of those modes, up to three (only the highest of a degenerate set), allowing for a small change in their shape. All keep that one lattice. Each method's own would change its values. There is no dispersion term, spin–orbit coupling, temperature or zero-point expansion of the lattice.", "lab_check": "For modes of heavier atoms, r²SCAN passed a check against 45 measured lines in semiconductors, with none in an oxide. It found no mode for one. Its harmonic values of the rest were 2.0% off on average and 9% at worst, and its changes between defects in one host were 8% off, with the right sign in 269 of the 270 that were over 3%. HSE06 was about 2% off, and PBEsol and RPBE 3 to 4% too low. Over both H and heavier atoms, 45 isotope shifts were 4.6% off. Most of the measured lines were read in abstracts, reviews and tables, and no mode in a gap of the host's bands was among them.", "known_error": "In 95 defects in oxides, nitrides and other crystals with wide gaps, a cell of about twice this size changed local modes by 0.5% on average and 2.6% at most, but for one that relaxed otherwise. A 2×2×2 k-mesh changed those of about 120 defects by 0.2% on average and 3% at most. Harder PAW files at 950 eV changed 115 defects' modes by 0.5% on average and 7% at most. Moving every atom changed three defects' by at most 0.2%. A mode near a band's edge can count as local in one cell and not in another, and one can be missed if it's weakly localised, above all in a gap, or if it lies mostly on a displaced neighbour. Under 1,000 cm⁻¹ HSE06's values, which come from its forces, are now and then rough. ", "definitions": "A local mode here lies outside the perfect crystal's phonon bands (over 1% above their top, or in a gap and 2.5% clear of them), and has at least 30% of its kinetic energy on the light atoms and their neighbours. The defect's other atoms may have modes of their own, which are given apart, and only where they were calculated and lie over 2% above the bands. The point group is that of the atoms within about 3 Å of the defect, to 0.05 Å. Modes that it makes degenerate are given as one, at their mean, since the cell's shape and its k-points can split them, and can lower the point group too. Wavenumbers are harmonic unless they're called anharmonic, and are for each element's commonest isotope. Whether a mode shows in infrared absorption or Raman scattering isn't calculated. A light atom's force constants and own wavenumbers are with every other atom held, along its three principal axes, and aren't lines of a spectrum. Its quartiles are those of the wavenumbers among which its kinetic energy along that axis is shared once all atoms move. Inside the host's bands these are rough, since they rest mostly on the perfect crystal's force constants, and are no sharp lines. A small v is a vacancy.", "notes": ["It probably has at least one mode outside the host's bands that wasn't calculated, and so isn't listed."], "structure_in_r²SCAN": {"shape": "One C lies 0.65 Å from a 4-fold site of C, with 3 C at 1.29 to 1.40 Å. Of the host's other atoms, these have drawn apart: C–C from 1.54 to 2.22 Å and C–C from 1.54 to 2.20 Å.", "point_group": "D2, but within 0.15 Å of D2d", "atoms_Å": {"C#1": "0.000 0.000 0.000", "C#2": "-0.003 -1.292 -0.015", "C#3": "0.944 0.471 0.912", "C#4": "-0.955 0.461 -0.917"}, "largest_force_left_eV/Å": 0.004}, "electrons_in_r²SCAN": {"net_spin_μB": 1, "moments_in_the_atoms'_spheres_μB": {"C#1": 0.08, "C#2": 0.43}, "least_gap_within_one_spin_at_the_k_point_eV": 0.82, "energies_of_other_net_spins_above_it_unrelaxed_eV": {"3 μB": 1.49}}, "top_of_the_host's_phonon_bands_in_r²SCAN": "1349 cm⁻¹, from the force constants of a perfect cell of 216 sites.", "local_modes": [{"r²SCAN_wavenumber_cm⁻¹": 1926, "degeneracy": 1, "lies": "43% above the host's phonon bands", "motion": "It mainly stretches C#2–C#1.", "shares_of_its_kinetic_energy": {"C#1": 0.52, "C#2": 0.46}, "moves_for_a_longest_of_1": {"C#1": "0.03 1.00 0.03", "C#2": "0.00 -0.94 -0.01", "C#3": "-0.04 -0.05 -0.07", "C#4": "0.02 -0.04 0.05"}, "changes_of_bonds_with_those_moves": {"C#1–C#2": 1.94, "C#1–C#3": -0.46, "C#1–C#4": -0.35}, "direction_of_C#1's_move": "2° from a ⟨100⟩ direction", "isotopes_in_r²SCAN": [{"change": "¹³C in place of ¹²C at C#1", "wavenumber_cm⁻¹": 1887, "shift_cm⁻¹": -38.9}, {"change": "¹³C in place of ¹²C at C#2", "wavenumber_cm⁻¹": 1892, "shift_cm⁻¹": -34.1}], "by_method_cm⁻¹": {"r²SCAN": 1926, "HSE06": 1944, "PBEsol": 1889, "RPBE": 1897}, "methods'_range_as_%_of_their_mean": 2.9}, {"r²SCAN_wavenumber_cm⁻¹": 1593, "degeneracy": 1, "lies": "18% above the host's phonon bands", "shares_of_its_kinetic_energy": {"C#1": 0.58, "C#3": 0.21, "C#4": 0.19}, "moves_for_a_longest_of_1": {"C#1": "-0.73 0.02 -0.68", "C#2": "0.01 -0.04 -0.04", "C#3": "0.40 0.20 0.40", "C#4": "0.40 -0.20 0.36"}, "changes_of_bonds_with_those_moves": {"C#1–C#3": 1.53, "C#1–C#4": -1.53}, "direction_of_C#1's_move": "2° from a ⟨110⟩ direction", "isotopes_in_r²SCAN": [{"change": "¹³C in place of ¹²C at C#1", "wavenumber_cm⁻¹": 1557, "shift_cm⁻¹": -35.9}], "by_method_cm⁻¹": {"r²SCAN": 1593, "HSE06": 1603, "PBEsol": 1569, "RPBE": 1575}, "methods'_range_as_%_of_their_mean": 2.1}], "light_atoms_in_r²SCAN": [{"atom": "C#1", "neighbours_Å": {"C#2": 1.292, "C#3": 1.394, "C#4": 1.402}, "principal_axes": [{"axis": "-0.03 -1.00 -0.03", "force_constant_eV/Å²": 101.2, "own_wavenumber_cm⁻¹": 1514, "quartiles_cm⁻¹": [770, 1930, 1930]}, {"axis": "0.73 -0.05 0.68", "force_constant_eV/Å²": 73.8, "own_wavenumber_cm⁻¹": 1294, "quartiles_cm⁻¹": [680, 1590, 1590]}, {"axis": "-0.68 0.00 0.73", "force_constant_eV/Å²": 7.57, "own_wavenumber_cm⁻¹": 414, "quartiles_cm⁻¹": [330, 330, 330]}]}], "bonds_by_method_Å": {"C#1–C#2": {"r²SCAN": 1.292, "HSE06": 1.292, "PBEsol": 1.299, "RPBE": 1.298}}, "host_crystal": {"primitive_cell_Å": ["0.0000 1.7799 -1.7799", "-1.7799 -1.7799 0.0000", "0.0000 1.7799 1.7799"], "supercell_matrices": {"96 sites": [[2, 4, 4], [0, 4, 1], [-2, 0, 3]]}}, "run_times": ["r²SCAN relaxation, force constants and local modes, in VASP, in the small cell (97 atoms): 2,938 s on 16 vCPUs (AMD EPYC).", "HSE06 relaxation and displacements, in VASP, in the small cell (97 atoms): 1,641 s on 32 vCPUs (Intel Xeon).", "PBEsol relaxation and displacements, in VASP, in the small cell (97 atoms): 602 s on 16 vCPUs (AMD EPYC).", "RPBE relaxation and displacements, in VASP, in the small cell (97 atoms): 567 s on 16 vCPUs (AMD EPYC).", "r²SCAN single point at another spin, in VASP, in the small cell (97 atoms): 133 s on 16 vCPUs (AMD EPYC)."]}